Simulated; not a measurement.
{"formula": "La4P3O4", "space_group": "Amm2", "property": "orbital make-up of the electronic states", "method": {"name": "r²SCAN, with Löwdin's projections of the states", "program": "our DFT code", "known_error": "In our tests on 61 crystals, our DFT code and VASP agreed within 0.05 eV on a centre and 1 point on a share nine times in ten, but another choice of orbitals often changes a share by 10 to 60% of itself, and typically moves a centre by 0.1 eV, or by 0.3 for an early metal's d and 0.7 for a metal's p."}, "notes": ["Our DFT code projects the states on free atoms' orbitals, made orthogonal by Löwdin's method, and our own script averages over energy, so counts and shares are approximate.", "A shell's centre is the mean energy of the middle 80% of its filled states, over all its element's atoms, and its marks are the means around their 10% and 90% points. Its count includes its share of the bonds, so a formally empty shell has one too.", "What a shell has below the lowest energy that is counted, as in the 2s bands of N, O and F, is left out, so its count can be short.", "Energies are from the Fermi level, and states are counted down to −12 eV. A shell may have gaps between its marks, so its centre is a mean and needn't be a level. Weight in a distant band can pull a mark far out, and the centre too.", "Densities of states are of both spins, and are converged to about 5%, except beside narrow peaks and in dips. Those at the Fermi level are averaged over about 0.1 eV, so beside a steep edge they take in its tail.", "The rest of the states lies in shells that aren't named, such as most elements' outer s, or in no orbital, as between the atoms. Most metals' empty p shells aren't projected on, so their neighbours' counts and shares take in part of that weight.", "The d shell of La is wide enough to take in part of the neighbours' states, so its weight in the filled states and at the Fermi level can be too high.", "The f shell of La is empty in the free atom, so its count is mixed in from other states, and its weight in the filled states and at the Fermi level depends much on the projection."], "values": {"filled_shells": {"La 5d": {"electrons_per_atom": 1.3, "centre_eV": -3.68, "lower_mark_eV": -5.2, "upper_mark_eV": -1.3}, "La 4f": {"electrons_per_atom": 0.2, "centre_eV": -2.84, "lower_mark_eV": -4.2, "upper_mark_eV": -0.8}, "P 3p": {"electrons_per_atom": 3.6, "centre_eV": -2.49, "lower_mark_eV": -5.7, "upper_mark_eV": -0.7}, "O 2p": {"electrons_per_atom": 4.7, "centre_eV": -3.57, "lower_mark_eV": -4.4, "upper_mark_eV": -2.6}}, "states_at_the_fermi_level_per_eV_per_atom": 0.069, "mean_states_per_eV_per_atom_in_ranges_from_the_fermi_level": {"−1.5 to 0 eV": 0.35, "−0.3 to 0 eV": 0.076, "0 to 0.3 eV": 0.066, "0 to 1.5 eV": 0.076}, "shares_at_the_fermi_level_percent": {"P 3p": 67, "La 5d": 18, "La 4f": 6, "O 2p": 3, "the rest": 6}, "states_at_the_fermi_level_per_eV_per_atom_of_its_element": {"La 5d": 0.034, "La 4f": 0.01, "P 3p": 0.17, "O 2p": 0.006}}, "structure": {"cell": {"a": 8.112, "b": 4.097, "c": 13.651}, "sites": [["La", "2a", 0, 0, 0], ["La", "2b", 0.5, 0, 0.0102], ["La", "4c", 0.2398, 0, 0.6841], ["P", "2a", 0, 0, 0.3044], ["P", "4c", 0.2389, 0, 0.3745], ["O", "2a", 0, 0, 0.5901], ["O", "2b", 0.5, 0, 0.6017], ["O", "4c", 0.2522, 0, 0.0973]], "relaxed_in": "r²SCAN", "starting_structure": "a guess, made by putting other elements into another crystal's structure, and relaxing or resizing it with learned potentials"}, "ground_state": {"method": "r²SCAN", "program": "our DFT code", "energy_above_hull_meV_per_atom": 0, "magnetic_order": "none"}, "notes_on_the_results": {"notes": ["Within 1.5 eV of the Fermi level the density of states, per eV and atom and averaged over about 0.1 eV, is highest (1.01) at −0.75 eV. It stays above half of that from −0.88 to −0.63 eV. Within 1.5 eV of the Fermi level it is lowest (0.049) at +1.20 eV."]}, "run_times": {"this_property": ["Our DFT code, r²SCAN single point with density of states (11 atoms, 405 k-points, 2,312-point k-mesh for the density of states): 78 s on 16 vCPUs (AMD EPYC)."]}}